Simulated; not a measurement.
{"material": "P6₄22 TaSi₂(10-10) on Im-3 IrP₃(110)", "family": "metals on semiconductors and insulators", "design": {"substrate": "IrP3", "film": "TaSi2", "fit": 1}, "method": "One abrupt interface between two stoichiometric slabs in vacuum, at 0 K, with the film strained to the substrate. Indices are on the axes of each space group's standard setting. Each crystal was relaxed beforehand in r²SCAN+rVV10 in VASP. The learned potential PET-MAD ranked its faces and endings, and with D3 chose the arrangement, and but for magnetic metals and some other magnets set the film's thinning and inner displacements and each slab's far face, which DFT holds as they are. r²SCAN+rVV10 in our DFT code (PAW, 480 eV, dipole correction) relaxed up to 6 Å on each side of the interface, and the same atoms of each slab alone, for up to three pairs of endings. The values are those of the pair with the highest work of separation less the cost of its two cuts, which is the potential's less what the bare slabs gain in DFT. Band edges are those of the unstrained bulk crystals in HSE06, plus any spin–orbit shift from r²SCAN in VASP, lined up by the atoms' potentials in each slab's middle, and followed to the interface along any field there.", "check_against_measurements": {"summary": "The barriers were compared with published measurements on 249 pairs, whatever face was measured and with a pair's two barriers related by its measured gap, and were 0.45 eV off for electrons and 0.53 for holes (root mean square), with the largest misses on wide gaps. Their differences between two substrates under one metal beat predicting none, though for electrons only narrowly without the gaps of over 5 eV, but those between two metals on one substrate didn't: they were 0.44 eV off against 0.38, though 70% of those measured at 0.2 eV or more had the right sign. The works were compared with those of 62 pairs, mostly from liquid drops on ceramics or glass and then raised by 28% (the median by which the solid metals' calculated surface energies exceed their liquids' measured surface tensions), and were 0.76 J/m² too high on average, most of all on nitrides, SiC and diamond, and their differences were worse than predicting none (1.04 against 0.54 J/m²). The dipole is unchecked. Where two metals' barriers were calculated to differ by 0.65 eV or more, the measured difference was typically a third of that, so a ranking of metals is the calculation's, and may not hold in real contacts. The 25 electron barriers that were calculated at 0.6 eV or less, with 1.5 eV or more for holes, were 0.5 eV too low on average. About a fifth of the library was added after this comparison: most of its magnets, ordered alloys and semimetals, every crystal of over 24 atoms, and those with Pr, Nd or a noble gas. Eleven electron barriers with those metals, seven of them Cr's, were then 0.77 eV off, or 0.43 without Cr on BN, which was 2.2 eV too low. Three more were stopped unfinished.", "properties": {"electron barrier": {"bar": "missed, with an error in a change of substrate of 0.63 eV, against a bar of 0.40 and 1.31 for predicting no change", "least_change_taken_as_resolved": "0.65 eV"}, "hole barrier": {"bar": "missed, with an error in a change of substrate of 0.80 eV, against a bar of 0.40 and 1.71 for predicting no change", "least_change_taken_as_resolved": "0.8 eV"}}, "failed": {"a barrier's change between two metals on one substrate": "an error of 0.44 eV, against a bar of 0.40 and 0.38 for predicting no change", "work of separation": "an error in a change of 1.04 J/m², against a bar of 0.45 and 0.54 for predicting no change"}}, "known_limit": "Against measurements of liquid metals on crystals with a gap, this method's works of separation did worse than predicting no change. They are those of ideal, clean faces, and can be many times the measured ones, above all on diamond, SiC and nitrides.", "warnings": ["Nothing tests how far the two crystals would react in time, or whether this interface could be grown. Other faces, endings or oxygen contents can give very different values."], "caution": "Some of these results are doubtful; see the notes after them.", "substrate": {"formula": "IrP3", "space_group": "Im-3", "lattice_lengths_A": [8.019, 8.019, 8.019], "face": "(110)", "cells_in_the_ending": 1, "outer_planes_before_relaxing": "Ir, P₂ at 0.8 Å, P at 1.2 Å, P₂ at 2.0 Å (the cut goes through a plane of Ir₂, and leaves it partly filled, with Ir)", "on_the_relaxed_bare_face": "each element's outermost atom lies at a depth of 0.0 Å for Ir and 0.3 Å for P", "hse06_gap_eV": 0.7, "r2scan_rvv10_gap_without_spin_orbit_coupling_eV": 0.28, "spin_orbit_coupling_included": true, "bare_ionisation_energy_eV": 4.54, "bare_electron_affinity_eV": 3.84}, "film": {"formula": "TaSi2", "space_group": "P6_422", "lattice_lengths_A": [4.767, 4.767, 6.553], "face": "(10-10)", "cells_in_the_ending": 1, "outer_planes_before_relaxing": "Ta, Si₂ at 0.7 Å, Si at 1.3 Å, Ta₂ at 2.1 Å", "on_the_relaxed_bare_face": "each element's outermost atom lies at a depth of 0.0 Å for Ta and 0.4 Å for Si", "note": "The lattice lengths are the unstrained crystal's, and the bare levels the strained film's.", "bare_work_function_eV": 3.78}, "fit": "3 cells of TaSi₂(10-10) on 2 of IrP₃(110), with [1-21-3] along [001], in 91.0 Å² and 209 atoms; the film is strained by −0.1% and −2.9% in the plane and +0.7% along its normal", "values": {"electron_barrier_eV": 1.06, "hole_barrier_eV": -0.36, "work_of_separation_J_per_m2": 3.48, "shortest_distance_across_A": 2.28, "interface_dipole_eV": -1.13}, "standard_errors": {"electron_barrier_eV": 0.36, "hole_barrier_eV": 0.36, "interface_dipole_eV": 0.36}, "definitions": {"electron_barrier_eV": "The substrate's conduction edge less the Fermi level.", "hole_barrier_eV": "The Fermi level less the substrate's valence edge.", "work_of_separation_J_per_m2": "The energy to part the interface into two relaxed slabs, with the film still strained.", "shortest_distance_across_A": "The shortest distance between an atom of the substrate and one of the film.", "interface_dipole_eV": "How far joining raises the film's levels against the substrate's, from where a common vacuum level puts them.", "standard_errors": "Rough allowances for tied endings, a field in a slab, charge in r²SCAN's bands or a semimetal's gap on the k-mesh. They aren't statistical, and leave out the method's own error."}, "search": ["the learned potential PET-MAD, with D3's dispersion, relaxed 32 placings of 2 pairs of endings, and has a work of separation of 3.66 J/m² for this one", "IrP₃ ends, before relaxing and in one cell of its face, in Ir, P₂ at 0.8 Å, P at 1.2 Å, P₂ at 2.0 Å (the cut goes through a plane of Ir₂, and leaves it partly filled, with Ir)", "TaSi₂ ends, before relaxing and in one cell of its face, in Ta, Si₂ at 0.7 Å, Si at 1.3 Å, Ta₂ at 2.1 Å", "TaSi₂ is chiral, and the search may have laid it in either hand"], "other_endings": ["in the same DFT with TaSi₂ ending in Si₂, Si at 0.7 Å, Ta₂ at 1.4 Å, Si at 2.2 Å, which ranks 0.86 J/m² behind: electron barrier 1.01 eV, hole barrier −0.31 eV, dipole −0.29 eV and work of separation 2.61 J/m², with a bare work function of 4.56 eV for TaSi₂ and Si–P nearest across (its joined cell's furthest atom, of Si, moved 1.13 Å; less sure, for charge in r²SCAN's own bands, a negative barrier and states deep in a bare slab's gap)"], "bonding": "shortest distance across 2.28 Å (Si–Ir, the film's atom first); contacts within 1.17 times their covalent radii and 0.7 Å of both atoms' shortest: Si–Ir 4.4 per nm² at 2.28–2.31 Å, Si–P 2.2 per nm² at 2.36–2.38 Å, Ta–P 8.8 per nm² at 2.39–2.73 Å", "structure": {"cell_A": [[4.63, 6.548, 0.0], [-9.26, 6.548, 0.0], [0.0, 0.0, 48.0]], "symbols": "Ir P P P P P P Ir Ir P P P P P P Ir Ir P P P P P P Ir Ir P P P P P P Ir Ir P P P P P P Ir Ir P P P P P P Ir Ir P P P P P P Ir Ir P P P P P P Ir Ir P P P P P P Ir Ir P P P P P P Ir Ir P P P P P P Ir Ir P P P P P P Ir Ir P P P P P P Ir Ir P P P P P P Ir Ir P P P P P P Ir Ir P P P P P P Ir Si Si Si Ta Ta Si Si Si Ta Si Si Si Ta Ta Si Si Si Ta Si Si Si Ta Ta Si Si Si Ta Si Si Si Ta Ta Si Si Si Ta Si Si Si Ta Ta Si Si Si Ta Si Si Si Ta Ta Si Si Si Ta Si Si Si Ta Ta Si Si Si Ta Si Si Si Ta Ta Si Si Si Ta Si Si Si Ta Ta Si Si Si Ta", "substrate_atoms": 128, "positions_from_the_learned_potential_A": [[-5.73, 6.61, 6.75], [-6.83, 8.45, 7.29], [-5.24, 9.95, 7.36], [0.11, 4.9, 7.68], [-4.56, 6.79, 8.56], [-3.48, 8.72, 8.56], [-1.26, 5.83, 9.22], [-5.73, 11.44, 9.32], [1.16, 1.66, 9.27], [1.38, 3.98, 9.35], [-4.71, 9.58, 10.22], [-6.0, 7.76, 10.17], [0.05, 4.88, 10.91], [0.03, 1.42, 11.34], [3.32, 6.04, 11.34], [-1.16, 3.27, 12.15], [-5.79, 6.55, 12.15], [-4.66, 11.69, 12.94], [-7.94, 7.05, 12.94], [-4.66, 8.21, 13.37], [0.03, 3.52, 14.16], [1.32, 5.34, 14.16], [-5.95, 9.12, 14.95], [1.16, 1.64, 14.99], [3.47, 4.91, 14.99], [-3.31, 7.25, 15.03], [-0.03, 6.3, 15.81], [-1.32, 4.48, 15.81], [-4.6, 8.16, 16.6], [2.35, 4.68, 17.03], [1.0, 2.78, 17.03], [-5.79, 6.55, 17.82], [-1.16, 3.27, 17.82], [-6.98, 8.41, 18.61], [-5.63, 10.32, 18.61], [-0.03, 4.93, 19.04], [-4.6, 6.8, 19.83], [-3.31, 8.62, 19.83], [-1.32, 5.84, 20.62], [3.47, 4.91, 20.66], [1.16, 1.64, 20.66], [1.32, 3.98, 20.7], [-4.66, 9.57, 21.48], [-5.95, 7.75, 21.48], [0.03, 4.89, 22.27], [0.03, 1.41, 22.7], [3.31, 6.05, 22.7], [-1.17, 3.27, 23.52], [-5.78, 6.54, 23.45], [-4.66, 11.68, 24.28], [-7.94, 7.03, 24.24], [-4.65, 8.21, 24.65], [0.03, 3.53, 25.51], [1.35, 5.34, 25.54], [-5.97, 9.14, 26.16], [-8.08, 8.16, 26.29], [-5.76, 11.44, 26.35], [-3.28, 7.32, 26.28], [0.07, 6.29, 27.24], [-1.31, 4.55, 27.19], [-4.7, 8.25, 27.91], [2.41, 4.49, 28.43], [1.06, 2.77, 28.28], [-1.03, 3.37, 29.12], [1.21, 6.61, 6.75], [0.11, 8.45, 7.29], [-2.92, 3.4, 7.36], [-6.84, 4.9, 7.68], [2.38, 6.79, 8.56], [-1.16, 2.18, 8.56], [-8.21, 5.83, 9.22], [-3.42, 4.89, 9.32], [-1.16, 8.21, 9.27], [-5.57, 3.98, 9.35], [-2.39, 3.04, 10.22], [0.94, 7.76, 10.17], [-6.9, 4.88, 10.91], [-2.28, 7.97, 11.34], [-3.63, 6.04, 11.34], [-3.47, 9.82, 12.15], [1.16, 6.55, 12.15], [-2.35, 5.14, 12.94], [-1.0, 7.05, 12.94], [2.28, 8.21, 13.37], [-2.28, 10.07, 14.16], [-5.63, 5.34, 14.16], [1.0, 9.12, 14.95], [-1.16, 8.18, 14.99], [-3.47, 4.91, 14.99], [3.63, 7.25, 15.03], [-6.98, 6.3, 15.81], [-3.63, 11.03, 15.81], [-2.28, 1.62, 16.6], [-4.6, 4.68, 17.03], [-1.32, 9.32, 17.03], [1.16, 6.55, 17.82], [-3.47, 9.82, 17.82], [-0.03, 8.41, 18.61], [-3.31, 3.77, 18.61], [-6.98, 4.93, 19.04], [2.35, 6.8, 19.83], [-1.0, 2.07, 19.83], [-3.63, 12.39, 20.62], [-3.47, 4.91, 20.66], [-1.16, 8.18, 20.66], [-5.63, 3.98, 20.7], [-2.35, 3.02, 21.48], [1.0, 7.75, 21.48], [-2.28, 11.44, 22.27], [-2.28, 7.96, 22.7], [-3.63, 6.05, 22.7], [-3.46, 9.82, 23.48], [1.16, 6.55, 23.52], [-2.37, 5.12, 24.32], [-0.98, 7.04, 24.29], [-2.37, 1.68, 24.8], [-2.24, 9.99, 25.49], [-5.61, 5.25, 25.35], [-3.66, 2.62, 26.43], [-1.14, 8.14, 26.35], [-3.54, 5.03, 26.35], [3.61, 7.26, 26.46], [-6.95, 6.22, 26.91], [-3.59, 10.98, 27.16], [-2.27, 1.71, 28.11], [-5.07, 5.96, 28.07], [-1.39, 8.73, 28.61], [-3.39, 9.78, 29.14], [-2.62, 3.85, 41.25], [0.49, 2.86, 41.25], [1.25, 6.62, 40.76], [-1.67, 1.84, 40.04], [-0.47, 4.86, 40.04], [2.02, 4.44, 39.42], [0.31, 2.7, 38.62], [-2.45, 4.0, 38.62], [-6.47, 8.81, 37.98], [-1.74, 1.93, 37.34], [-0.4, 4.78, 37.33], [2.02, 4.44, 36.7], [-2.47, 4.09, 35.94], [0.33, 2.62, 35.94], [-6.47, 8.81, 35.21], [-0.45, 4.85, 34.5], [-1.7, 1.85, 34.51], [2.01, 4.45, 33.89], [-2.51, 4.1, 33.19], [0.34, 2.6, 33.24], [1.24, 6.61, 32.55], [-1.72, 1.93, 31.81], [-0.46, 4.81, 31.76], [2.07, 4.5, 31.1], [0.55, 2.59, 30.63], [-2.75, 4.12, 30.47], [-6.3, 8.96, 29.89], [-4.17, 8.22, 41.25], [-1.05, 7.23, 41.25], [-4.93, 4.44, 40.76], [-3.21, 6.21, 40.04], [-2.01, 9.23, 40.04], [0.47, 8.8, 39.42], [-1.23, 7.06, 38.62], [-3.99, 8.37, 38.62], [1.24, 6.62, 37.98], [-3.28, 6.29, 37.34], [-1.94, 9.14, 37.33], [0.48, 8.81, 36.7], [-4.01, 8.45, 35.94], [-1.21, 6.98, 35.94], [1.24, 6.62, 35.18], [-1.97, 9.23, 34.55], [-3.23, 6.2, 34.53], [0.47, 8.8, 33.88], [-4.02, 8.49, 33.32], [-1.17, 6.94, 33.21], [-4.94, 4.45, 32.59], [-3.23, 6.23, 31.88], [-1.97, 9.18, 31.89], [0.45, 8.7, 31.03], [-1.26, 7.07, 30.28], [-4.07, 8.29, 30.8], [1.27, 6.48, 29.64], [3.55, 6.03, 41.25], [-2.59, 11.59, 41.25], [-6.47, 8.81, 40.76], [-4.76, 10.57, 40.04], [-8.18, 7.04, 40.04], [-5.7, 6.62, 39.42], [-2.78, 11.43, 38.62], [3.72, 6.19, 38.62], [-4.93, 4.44, 37.98], [-4.82, 10.66, 37.34], [-8.11, 6.96, 37.33], [-5.7, 6.63, 36.7], [3.7, 6.27, 35.94], [-2.76, 11.35, 35.94], [-4.92, 4.44, 35.2], [-8.16, 7.04, 34.54], [-4.79, 10.59, 34.54], [-5.7, 6.63, 33.9], [3.66, 6.32, 33.21], [-2.72, 11.32, 33.26], [-6.46, 8.81, 32.64], [-4.8, 10.61, 31.88], [-8.14, 7.01, 31.88], [-5.72, 6.59, 31.0], [-2.81, 11.53, 30.55], [3.7, 6.34, 30.48], [-5.16, 4.29, 29.82]], "relaxed_positions_A": [[-5.73, 6.61, 6.75], [-6.83, 8.45, 7.29], [-5.24, 9.95, 7.36], [0.11, 4.9, 7.68], [-4.56, 6.79, 8.56], [-3.48, 8.72, 8.56], [-1.26, 5.83, 9.22], [-5.73, 11.44, 9.32], [1.16, 1.66, 9.27], [1.38, 3.98, 9.35], [-4.71, 9.58, 10.22], [-6.0, 7.76, 10.17], [0.05, 4.88, 10.91], [0.03, 1.42, 11.34], [3.32, 6.04, 11.34], [-1.16, 3.27, 12.15], [-5.79, 6.55, 12.15], [-4.66, 11.69, 12.94], [-7.94, 7.05, 12.94], [-4.66, 8.21, 13.37], [0.03, 3.52, 14.16], [1.32, 5.34, 14.16], [-5.95, 9.12, 14.95], [1.16, 1.64, 14.99], [3.47, 4.91, 14.99], [-3.31, 7.25, 15.03], [-0.03, 6.3, 15.81], [-1.32, 4.48, 15.81], [-4.6, 8.16, 16.6], [2.35, 4.68, 17.03], [1.0, 2.78, 17.03], [-5.79, 6.55, 17.82], [-1.16, 3.27, 17.82], [-6.98, 8.41, 18.61], [-5.63, 10.32, 18.61], [-0.03, 4.93, 19.04], [-4.6, 6.8, 19.83], [-3.31, 8.62, 19.83], [-1.32, 5.84, 20.62], [3.47, 4.91, 20.66], [1.16, 1.64, 20.66], [1.32, 3.98, 20.7], [-4.66, 9.57, 21.48], [-5.95, 7.75, 21.48], [0.03, 4.89, 22.27], [0.03, 1.41, 22.7], [3.31, 6.05, 22.7], [-1.17, 3.28, 23.52], [-5.79, 6.54, 23.46], [-4.66, 11.69, 24.28], [-7.95, 7.03, 24.26], [-4.67, 8.22, 24.66], [0.02, 3.52, 25.52], [1.35, 5.33, 25.53], [-5.97, 9.14, 26.18], [-8.09, 8.15, 26.3], [-5.75, 11.45, 26.33], [-3.31, 7.33, 26.31], [0.06, 6.28, 27.22], [-1.32, 4.55, 27.18], [-4.75, 8.3, 27.94], [2.46, 4.5, 28.46], [1.08, 2.8, 28.29], [-1.07, 3.35, 29.12], [1.21, 6.61, 6.75], [0.11, 8.45, 7.29], [-2.92, 3.4, 7.36], [-6.84, 4.9, 7.68], [2.38, 6.79, 8.56], [-1.16, 2.18, 8.56], [-8.21, 5.83, 9.22], [-3.42, 4.89, 9.32], [-1.16, 8.21, 9.27], [-5.57, 3.98, 9.35], [-2.39, 3.04, 10.22], [0.94, 7.76, 10.17], [-6.9, 4.88, 10.91], [-2.28, 7.97, 11.34], [-3.63, 6.04, 11.34], [-3.47, 9.82, 12.15], [1.16, 6.55, 12.15], [-2.35, 5.14, 12.94], [-1.0, 7.05, 12.94], [2.28, 8.21, 13.37], [-2.28, 10.07, 14.16], [-5.63, 5.34, 14.16], [1.0, 9.12, 14.95], [-1.16, 8.18, 14.99], [-3.47, 4.91, 14.99], [3.63, 7.25, 15.03], [-6.98, 6.3, 15.81], [-3.63, 11.03, 15.81], [-2.28, 1.62, 16.6], [-4.6, 4.68, 17.03], [-1.32, 9.32, 17.03], [1.16, 6.55, 17.82], [-3.47, 9.82, 17.82], [-0.03, 8.41, 18.61], [-3.31, 3.77, 18.61], [-6.98, 4.93, 19.04], [2.35, 6.8, 19.83], [-1.0, 2.07, 19.83], [-3.63, 12.39, 20.62], [-3.47, 4.91, 20.66], [-1.16, 8.18, 20.66], [-5.63, 3.98, 20.7], [-2.35, 3.02, 21.48], [1.0, 7.75, 21.48], [-2.28, 11.44, 22.27], [-2.28, 7.96, 22.7], [-3.63, 6.05, 22.7], [-3.47, 9.82, 23.48], [1.16, 6.55, 23.51], [-2.35, 5.14, 24.32], [-0.99, 7.05, 24.3], [-2.38, 1.69, 24.79], [-2.25, 10.0, 25.51], [-5.62, 5.27, 25.38], [-3.65, 2.62, 26.43], [-1.14, 8.14, 26.36], [-3.53, 5.02, 26.35], [3.6, 7.27, 26.45], [-6.93, 6.21, 26.94], [-3.59, 10.97, 27.16], [-2.3, 1.69, 28.11], [-5.07, 5.93, 28.16], [-1.39, 8.73, 28.65], [-3.37, 9.79, 29.18], [-2.61, 3.84, 41.34], [0.5, 2.85, 41.34], [1.26, 6.61, 40.85], [-1.66, 1.83, 40.13], [-0.46, 4.85, 40.13], [2.03, 4.42, 39.51], [0.32, 2.68, 38.7], [-2.44, 3.99, 38.7], [-6.46, 8.79, 38.06], [-1.73, 1.91, 37.42], [-0.39, 4.76, 37.42], [2.03, 4.43, 36.79], [-2.46, 4.07, 36.03], [0.34, 2.6, 36.03], [-6.46, 8.8, 35.28], [-0.44, 4.85, 34.56], [-1.68, 1.84, 34.57], [2.02, 4.44, 33.96], [-2.48, 4.07, 33.27], [0.36, 2.59, 33.28], [1.24, 6.62, 32.61], [-1.7, 1.92, 31.85], [-0.46, 4.83, 31.78], [2.06, 4.46, 31.12], [0.53, 2.55, 30.6], [-2.72, 4.08, 30.51], [-6.29, 8.93, 29.93], [-4.16, 8.2, 41.34], [-1.04, 7.21, 41.34], [-4.92, 4.43, 40.85], [-3.2, 6.19, 40.13], [-2.0, 9.21, 40.13], [0.48, 8.79, 39.51], [-1.22, 7.05, 38.7], [-3.98, 8.35, 38.7], [1.25, 6.61, 38.06], [-3.27, 6.28, 37.42], [-1.93, 9.13, 37.42], [0.49, 8.79, 36.79], [-4.0, 8.44, 36.03], [-1.2, 6.97, 36.03], [1.26, 6.61, 35.26], [-1.98, 9.21, 34.59], [-3.22, 6.2, 34.59], [0.48, 8.78, 33.97], [-4.03, 8.48, 33.32], [-1.16, 6.94, 33.27], [-4.91, 4.41, 32.65], [-3.21, 6.19, 31.91], [-1.97, 9.2, 31.9], [0.48, 8.66, 31.03], [-1.23, 7.06, 30.32], [-4.02, 8.2, 30.72], [1.25, 6.45, 29.67], [3.56, 6.02, 41.34], [-2.58, 11.58, 41.34], [-6.46, 8.79, 40.85], [-4.75, 10.56, 40.13], [-8.17, 7.03, 40.13], [-5.69, 6.61, 39.51], [-2.77, 11.41, 38.7], [3.73, 6.17, 38.7], [-4.92, 4.43, 38.06], [-4.81, 10.64, 37.42], [-8.11, 6.95, 37.42], [-5.69, 6.61, 36.79], [3.71, 6.25, 36.03], [-2.75, 11.33, 36.03], [-4.92, 4.43, 35.27], [-8.16, 7.02, 34.59], [-4.77, 10.57, 34.59], [-5.69, 6.61, 33.96], [3.66, 6.3, 33.26], [-2.7, 11.3, 33.29], [-6.44, 8.8, 32.69], [-4.78, 10.59, 31.89], [-8.12, 7.0, 31.91], [-5.68, 6.56, 31.11], [-2.8, 11.58, 30.52], [3.67, 6.3, 30.52], [-5.14, 4.27, 29.87]], "largest_force_eV_per_A": 0.074}, "notes_on_the_results": {"warnings": ["Alone, the slab of IrP₃ has states deep in its gap, as a face that isn't fully reconstructed does. Its bare levels, the dipole and the work may therefore be far from a real surface's, and so may the line-up where the crystals hardly bond.", "The Fermi level has reached r²SCAN's own valence band, whose carriers hold it back, so the barriers are less sure. The edges are read just behind the relaxed atoms.", "A negative barrier's size isn't reliable, since the edges were corrected after the charge had settled, and the k-mesh misses the band's extremum. It means that there is little or no barrier, and that the other is about the gap.", "The joined cell has rearranged, moving an atom of P in IrP₃ by 1.4 Å, and another search could end elsewhere."]}, "run_times": ["structure search with the learned potential PET-MAD and D3 (209 atoms): 780 s on 16 vCPUs (AMD EPYC).", "r²SCAN+rVV10 potentials and edges of a bulk crystal in our DFT code (16 atoms): 5 s on 16 vCPUs (AMD EPYC).", "HSE06 band edges of a bulk crystal in our DFT code (16 atoms): 12 s on 16 vCPUs (AMD EPYC).", "r²SCAN+rVV10 relaxation of a slab in our DFT code, 5 runs (81 to 209 atoms): 61 to 613 s each on 16 vCPUs (AMD EPYC, Intel Xeon).", "r²SCAN+rVV10 single point of a slab in our DFT code, 2 runs (209 atoms): 227 to 236 s each on 60 vCPUs (AMD EPYC).", "r²SCAN+rVV10 single point of a slab in our DFT code, 3 runs (81 to 128 atoms): 48 to 224 s each on 16 vCPUs (AMD EPYC, Intel Xeon)."]}